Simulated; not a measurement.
{"reaction": "NbCl3I2 + HI → NbCl2I3 + HCl", "what": "Protolysis in the gas: the I of HI takes the place of Cl on Nb, and that leaves with its H.", "about": "One reaction of two uncharged molecules in the gas. The first is a precursor for atomic layer or chemical vapour deposition, a fragment of one or the product of its earlier exchanges, and the other a co-reactant, etchant, by-product or radical that it may meet. Such reactions run where doses overlap, and are only analogues of those on a surface. The reaction was listed by rule, so the same pair may react faster in another way, and its molecules may never have been made. Each is taken as a monomer, though some, such as BH3 and many of Al's, dimerise. Formulas show which atoms are joined, and no multiple bonds.", "method": {"program": "PySCF 2.15.1, in Gaussian basis sets with density fitting. Elements beyond Kr have scalar-relativistic core potentials, and lighter ones no relativity.", "search": "The learned potential OrbMol-v2 searched each molecule's shapes, conformers and spins. It sought the path from random guesses with the bonds half made, and by drawing the free molecules together, and followed each saddle down on both sides. Isomers of one complex are taken to interconvert freely.", "structures": "The lowest few forms of each molecule and the lowest path's saddles were relaxed in ωB97X-D3(BJ), in def2-TZVP with def2-SVP on C and H. So were that path's intermediates, and the reactants' complex and the deepest one where the potential binds them by over 34 kJ/mol, in one whole spin. That functional also gave the harmonic vibrations (by finite differences), the dipoles, the Mayer bond orders and the Hirshfeld charges, whose free atoms are spherical, spin-restricted Hartree–Fock ones.", "energies": "Single points on those structures in def2-TZVPD, with no counterpoise correction. ωB97M-V is the main method, and each molecule has the spin that is lowest in it. Open shells are unrestricted, and so is a singlet saddle, pair's complex or molecule with a partly filled d shell, where ωB97X-D3(BJ) finds that lower. Those states were tested for stability only in that functional, from which the others start. The d⁰ molecules of Cr, Ru and Os were tested too, unless a doubt says otherwise, but are taken as open shells only where all four functionals prefer that by 8 kJ/mol or more, since exact exchange favours it. Other singlet molecules are restricted and untested. r²SCAN has no exact exchange, and usually puts barriers too low. Spin–orbit coupling is left out, but for the levels of free O, OH and halogen atoms, which are from separate first-order PBE0 runs in our DFT code.", "CCSD(T)": "On restricted Hartree–Fock orbitals with a frozen core, in def2-TZVPP, plus MP2's change on going to def2-QZVPP. It isn't extrapolated to a complete basis. Transition metals' outer s and p shells, and the d shells of Ga to Br and In to I, are correlated in these valence bases with no counterpoise correction, which overbinds their saddles and complexes (by up to 26 kJ/mol, or 39%, in a few tests in MP2).", "thermal_terms": "Ideal gases at 1 bar, of rigid rotors with unscaled harmonic vibrations, each in one conformer. The entropy of modes under about 100 cm⁻¹ is damped by Grimme's formula. All the methods share these terms.", "rates": "Transition-state theory from the free reactants over each saddle, with Eckart's tunnelling. That is in series with their meeting, as hard spheres 5 Å across, and with the products' parting, by detailed balance with such a meeting (or for a single product, with its falling apart at kT/h). They're forward rates, in the limit of high pressure, with any complex in a steady state. An error of 10 kJ/mol changes one eightfold at 300 °C. The shared entropies' error can be tenfold too, and isn't in the spread."}, "known_errors": ["Against measurements on small molecules, ωB97M-V missed three of our five marks. Its reaction enthalpies are off by 7 kJ/mol on average (8%) in 27 cases with no transition metal, which passed, and by 20 (24%) in 14 with one, which missed. Its 16 rates of abstraction are off threefold on average, which passed. Its 12 other rates are off twentyfold, and their changes between like cases by 106%, which missed. The worst are its only two of transition metals: Ti(NMe2)4 with NH3 is ten million times too slow, for no known reason, and Fe(CO)4 with H2, which changes spin, 20,000 times too fast. Its 20 activation energies are off by 7 kJ/mol (42%), which missed. In that order CCSD(T), which lacks that Ti case, is off by 6%, 16%, elevenfold, eightfold and 21%. Four more cases have no calculated rate. Nearly all the rates are of silanes and germanes, and none is of Mo, W, Ru, Rh or Ir, nor of an exchange between centres, a silylation, an addition to an oxo or a transfer of O.", "In 47 random cases with a rate, most of them small, a separate search from other random starts gave one over ten times higher in 1 (2%), by 300,000 times, and over ten times lower in 2.", "DFT refines only the potential's lowest saddle for a stage, unless that fails. "], "molecules": {"NbCl3I2": {"spin": "singlet", "reacting_bonds": ["Nb–Cl 2.26 Å, order 1.14"], "charges_e": ["Nb +0.61"], "dipole_D": 0.66, "symmetry_number": 2}, "HI": {"spin": "singlet", "reacting_bonds": ["H–I 1.61 Å, order 0.99"], "dipole_D": 0.51, "symmetry_number": 1}, "NbCl2I3": {"spin": "singlet", "reacting_bonds": ["Nb–I 2.60 Å, order 1.26"], "charges_e": ["Nb +0.55"], "dipole_D": 0.01, "symmetry_number": 6}, "HCl": {"spin": "singlet", "reacting_bonds": ["H–Cl 1.28 Å, order 0.99"], "dipole_D": 1.26, "symmetry_number": 1}}, "reaction_enthalpy_at_298_K_kJ_mol": {"ωB97M-V": 9.2, "PBE0-D3(BJ)": 1.7, "r²SCAN-D4": 8.5, "CCSD(T)": -2.7, "range": "11.9 kJ/mol, of values near zero", "signs": "differ"}, "of_which_zero_point_kJ_mol": 1.9, "reaction_entropy_at_298_K_J_mol_K": -12.4, "ωB97M-V_reaction_free_energy_at_1_bar_kJ_mol": {"100 °C": 14.0, "200 °C": 15.4, "300 °C": 17.0, "400 °C": 18.5}, "paths": [{"whole_spin": "singlet", "tries": 192, "path": "The lowest found. A lower one may exist.", "stages": [{"saddle_between": "the reactants' complex and the products' complex, by descents in DFT", "imaginary_mode_cm-1": "622i", "enthalpy_over_the_free_reactants_at_298_K_kJ_mol": {"ωB97M-V": 34.6, "PBE0-D3(BJ)": 12.7, "r²SCAN-D4": 16.8, "CCSD(T)": 20.2, "range": "21.9 kJ/mol, 104% of their mean size", "signs": "agree"}, "of_which_zero_point_kJ_mol": -2.7, "entropy_at_298_K_J_mol_K": -155.0, "parting": ["Nb–Cl 2.54 Å, order 0.69", "H–I 1.81 Å, order 0.56"], "forming": ["Nb–I 2.95 Å, order 0.65", "H–Cl 1.64 Å, order 0.34"], "charge_on_the_first_reactants_atoms_e": -0.02, "structure_Å": "Nb 0.00 0.00 0.00; Cl -1.56 -0.61 1.90; Cl 0.10 -2.26 -0.36; Cl -0.68 2.14 0.42; I 2.07 0.09 1.53; I 0.90 0.58 -2.35; I -2.68 -0.26 -1.20; H -2.52 -0.55 0.58"}]}], "rates": {"°C": [100, 200, 300, 400], "log10_rate_constant_cm3_per_molecule_and_s": {"ωB97M-V": [-19.3, -18.1, -17.4, -16.8], "PBE0-D3(BJ)": [-16.2, -15.7, -15.4, -15.1], "r²SCAN-D4": [-16.8, -16.2, -15.7, -15.4], "CCSD(T)": [-17.3, -16.5, -16.0, -15.7], "range": [3.1, 2.4, 2.0, 1.7]}, "ωB97M-V_log10_chance_per_collision": [-9.6, -8.5, -7.8, -7.2], "ωB97M-V_limited_at_300_°C_by": "a saddle", "ωB97M-V_tunnelling_factor_at_the_highest_saddle": [1.3, 1.2, 1.1, 1.1]}, "doubts": ["Some of these results are doubtful; see the notes after them."], "notes_on_the_results": {"doubts": ["NbCl3I2 didn't converge in PW6B95-D3(BJ)."]}, "run_times": ["search over shapes, conformers and spins, with the learned potential OrbMol-v2, 4 runs (2 to 6 atoms): 7 to 20 s each on 4 vCPUs (AMD EPYC, Intel Xeon).", "ωB97X-D3(BJ) relaxations and vibrations, and single points in four functionals, in PySCF, 2 runs (6 atoms): 1,309 to 2,266 s each on 8 vCPUs (AMD EPYC).", "ωB97X-D3(BJ) relaxations and vibrations, and single points in four functionals, in PySCF, 2 runs (2 atoms): 8 to 11 s each on 4 vCPUs (AMD EPYC).", "search for a reaction's path, with the learned potential OrbMol-v2, 2 runs (8 atoms): 137 to 234 s each on 16 vCPUs (AMD EPYC).", "ωB97X-D3(BJ) saddle search and vibrations, and single points in four functionals, in PySCF (8 atoms): 2,130 s on 16 vCPUs (AMD EPYC).", "CCSD(T) in a triple-zeta basis, and MP2 in that and a quadruple-zeta one, in PySCF (8 atoms): 5,697 s on 32 vCPUs (AMD EPYC).", "CCSD(T) in a triple-zeta basis, and MP2 in that and a quadruple-zeta one, in PySCF, 2 runs (6 atoms): 1,571 to 2,543 s each on 16 vCPUs (AMD EPYC).", "CCSD(T) in a triple-zeta basis, and MP2 in that and a quadruple-zeta one, in PySCF, 2 runs (2 atoms): 4 to 5 s each on 4 vCPUs (AMD EPYC)."]}